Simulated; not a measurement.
{"property": "how strain changes a point defect's energies", "host": "SiGe ordered as zinc blende", "formula": "SiGe", "defect": "P on a site of Si", "symbol": "P_Si", "method": "Plane-wave PAW DFT, in a supercell of 256 sites with one k-point away from Γ, Gaussian smearing of 0.01 eV and no symmetry, at 0 K and without vibrations, dispersion or spin–orbit coupling. Each charge starts from its own lowest site, structure and spin, which a search of many sites, rebonded shapes and random moves had found in r²SCAN and HSE06, without strain and with an older build. HSE06 relaxed the atoms to 0.005 eV/Å without strain, and to 0.01 at each strain of the series. DD-r²SCAN and r²SCAN each moved the atoms again, without strain. Each method has its own lattice and elastic constants, and its cutoff's middle is 390 eV in HSE06, 450 eV in DD-r²SCAN and 450 eV in r²SCAN. DD-r²SCAN is a dielectric-dependent global hybrid on r²SCAN, whose 7.7% of exact exchange is the inverse of r²SCAN's optical permittivity. G₀W₀ gives only the slope of the host's gap, on r²SCAN's orbitals and lattice and among 6×6×6 k-points. Each relaxed cell was searched for lower electronic states. A strained one starts from the unstrained structure and magnetic order, so another form may come lower under strain. Dipoles come from the stress less the perfect supercell's, averaged over the defect's own symmetry. Charged formation energies have Kumagai and Oba's correction, with r²SCAN's static permittivity and its slope in the strain. Their dipoles take the band edge's own slope, in place of the program's estimated offset.", "known_error": "Against measurements, and as a share of their mean size, HSE06 missed the volumes of 12 dopants in Si, Ge, GaAs and diamond by 20% on average, the pressure shifts of 16 levels in Si, Ge, GaAs and InP by 19%, and the traceless dipoles of 6 defects in Si and diamond by 26%, with every clear sign right. Most of those levels' shifts are largely the band's own. No other host was checked, and so no oxide or nitride.", "definitions": "Strain and stress are positive in tension. The conventional cell's a lies along x and its b in the plane of x and y, and tensors are listed as xx, yy, zz, yz, xz and xy. The elastic dipole is minus the formation energy's slope in the strain, with the atoms' chemical potentials fixed. The relaxation volume is that energy's slope in the pressure, where 1 Å³ is 6.24 meV/GPa. It's the crystal's change of volume at a fixed number of sites. An atom's listed neighbours are only its nearest, and may leave out bonds that are over about a tenth longer. A charged defect's values depend on where its electrons go, and have the Fermi level tied to the valence band's top unless they name the conduction band. Where a strain splits either edge, dipoles and slopes take its mean, while the series takes the highest valence state and the lowest conduction one. Under biaxial strain the crystal is a film on the named plane with a free face, and under uniaxial stress a bar along the named direction with free sides, both by linear elasticity.", "notes": ["At the charge +1: The search met a lower arrangement of the same atoms, as another defect or with the host rebuilt, so this one is only metastable."], "host_crystal": {"space_group": "F-43m", "a_b_c_Å": {"HSE06": [5.551, 5.551, 5.551], "DD-r²SCAN": [5.539, 5.539, 5.539], "r²SCAN": [5.547, 5.547, 5.547]}, "volume_per_atom_Å3": {"HSE06": 21.38, "DD-r²SCAN": 21.24, "r²SCAN": 21.33}, "bulk_modulus_GPa": {"HSE06": 85, "DD-r²SCAN": 87, "r²SCAN": 84}, "elastic_constants_in_HSE06_GPa": {"C11": 150, "C12": 53, "C44": 76}, "band_gap_eV": {"HSE06": 1.1, "DD-r²SCAN": 1.08, "r²SCAN": 0.77}, "gap_under_pressure_meV_per_GPa": {"HSE06": -17.6, "DD-r²SCAN": -16.5, "r²SCAN": -17.5, "G₀W₀": -11.4}, "dipole_to_add_per_unit_charge_for_the_conduction_band_in_HSE06_eV": [-1.5, -1.5, -1.5, 0.0, 0.0, 0.0]}, "states": [{"charge": 1, "net_spin_μB": 0, "structure_in_HSE06": {"point_group_within_0.04_Å": "-43m", "in_words": "One P has 4 Ge at 2.41 Å, and lies on a site of Si, which in the perfect crystal has 4 neighbours at a mean 2.40 Å.", "nearest_atoms_Å": ["P 0.00 0.00 0.00", "Ge 1.39 -1.39 -1.39", "Ge -1.39 1.39 -1.39", "Ge -1.39 -1.39 1.39", "Ge 1.39 1.39 1.39"]}, "Bader_charges_and_volumes_in_HSE06": "P -0.70 e and 24.4 Å³; the perfect host's Ge -0.29 e and 23.2 Å³; the perfect host's Si +0.29 e and 19.6 Å³", "elastic_dipole_eV": {"HSE06": [-0.5, -0.5, -0.5, 0.0, 0.0, 0.0], "DD-r²SCAN": [-0.4, -0.4, -0.4, 0.0, 0.0, 0.0], "r²SCAN": [-0.3, -0.3, -0.3, 0.0, 0.0, 0.0]}, "relaxation_volume_Å3": {"HSE06": -0.9, "DD-r²SCAN": -0.8, "r²SCAN": -0.6}, "relaxation_volume_with_the_Fermi_level_at_the_conduction_band_Å3": {"HSE06": -3.7, "DD-r²SCAN": -3.4, "r²SCAN": -3.4}, "slopes_of_the_formation_energy": {"meV_per_%_of_biaxial_strain": {"(0 0 1)": {"HSE06": 6, "DD-r²SCAN": 5, "r²SCAN": 4}}, "meV_per_%_of_strain_under_uniaxial_stress": {"[1 1 0]": {"HSE06": 3, "DD-r²SCAN": 3, "r²SCAN": 2}}}}], "agreement_of_the_methods": "Each of the defect's volumes and slopes has 3 methods. Of the 2 that aren't close to zero, they agree on every sign, and their range is a median 25% of the largest size.", "series_in_HSE06": {"hydrostatic_pressure": {"volume_change_%": [-1.5, 0.0, 1.5], "pressure_GPa": [1.32, 0.0, -1.23], "band_gap_eV": [1.074, 1.096, 1.118], "charge_+1": {"change_in_formation_energy_meV": [-8, 0, 8], "the_same_at_the_conduction_band_meV": [-30, 0, 29], "mean_distance_from_P_to_its_4_nearest_Ge_Å": [2.399, 2.412, 2.424]}}, "biaxial_strain_on_(0 0 1)": {"strain_%": [-2.0, -1.0, 0.0, 1.0, 2.0], "stress_GPa": [-3.53, -1.71, 0.0, 1.6, 3.09], "volume_change_per_unit_strain": 1.29, "band_gap_eV": [0.855, 0.977, 1.096, 0.923, 0.755], "rise_of_the_valence_top_beyond_its_mean_slope_meV": [99, 47, 0, 88, 174], "what_spin–orbit_coupling_would_add_to_that_rise_meV": [1, 0, 0, -29, -40], "charge_+1": {"change_in_formation_energy_meV": [82, 40, 0, 94, 183], "the_same_at_the_conduction_band_meV": [-160, -79, 0, -80, -159], "mean_distance_from_P_to_its_4_nearest_Ge_Å": [2.389, 2.4, 2.412, 2.423, 2.435]}}, "uniaxial_stress_along_[1 1 0]": {"strain_%": [-1.0, 0.0, 1.0], "stress_GPa": [-1.62, 0.0, 1.55], "volume_change_per_unit_strain": 0.62, "band_gap_eV": [0.991, 1.096, 1.006], "rise_of_the_valence_top_beyond_its_mean_slope_meV": [71, 0, 42], "what_spin–orbit_coupling_would_add_to_that_rise_meV": [-24, 0, -8], "charge_+1": {"change_in_formation_energy_meV": [68, 0, 44], "the_same_at_the_conduction_band_meV": [-38, 0, -46], "mean_distance_from_P_to_its_4_nearest_Ge_Å": [2.406, 2.412, 2.417]}}}, "run_times": ["HSE06 relaxation and search for lower states of the perfect supercell, in the DFT code (256 atoms): 55 s on one H200.", "HSE06 relaxation and search for lower states, in the DFT code (256 atoms): 60 s on one H100.", "HSE06 relaxations and searches for lower states under strain of the perfect supercell, in the DFT code, 3 runs (256 atoms): 92 to 180 s each on one H200.", "HSE06 relaxations and searches for lower states under strain, in the DFT code (256 atoms): 368 s on one H200.", "DD-r²SCAN relaxation and search for lower states of the perfect supercell, in the DFT code (256 atoms): 74 s on one H200.", "DD-r²SCAN relaxation and search for lower states, in the DFT code (256 atoms): 72 s on one H200.", "r²SCAN relaxation and search for lower states of the perfect supercell, in the DFT code (256 atoms): 131 s on 32 vCPUs (AMD EPYC).", "r²SCAN relaxation and search for lower states, in the DFT code (256 atoms): 214 s on 32 vCPUs (AMD EPYC)."]}